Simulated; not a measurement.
{"subject": "Diffusion of Mg along the coincidence interface of Cu(111) with two sheets of graphene", "series": ["Solutes and the host's own atoms diffusing along the coincidence interface of Cu(111) with two sheets of graphene, in which the moving element changes", "Diffusion of Mg along interfaces of Cu (fcc), in which the liner or cap changes"], "method": "Plane-wave PAW r²SCAN+rVV10, at a cutoff of 450 eV, with no spin–orbit coupling, zero-point energy, tunnelling or entropy. The periodic cell has 136 sites and one defect, 8.7 Å from its images. Its size is fixed, as are the atoms at its second interface, 15.5 Å away through the Cu and 6.6 Å on the other side. The sheets were kept from sliding as a whole. The perfect crystal's cell has 108 sites, and meshes that are about as dense. A learned potential proposed the defect's forms and the hops between them, some of several atoms at once, from 4.5 Å into the Cu, where heights are negative, to 1.0 Å beyond the interface. The guest wasn't tried on the sites of the C or inside that, where it may lie lower. An optimiser of ours then relaxed on r²SCAN+rVV10's forces the forms that might be lowest, and the forms and saddles of the lowest routes, aiming at 0.03 eV/Å, on 6 k-points and with a Gaussian smearing of 0.25 eV. Those runs had no spin. Hops in which atoms pass from site to site in a ring round the cell were left out. Each relaxed hop was traced from end to end, in steps that move no atom by more than about 1 Å, so a short one may have no points but its ends and its top. No frequencies were calculated. Each energy is a single point on 36 k-points, with a search for lower electronic states, extrapolated from a smearing of 0.15 eV. There the program solves a few k-points and interpolates to the rest, and the search's trials take a coarser mesh. The other methods are such single points on r²SCAN+rVV10's deciding structures, on 36 k-points, scaled to their own volume of Cu: rev-vdW-DF2 (390 eV, lengths × 1.0138) and RPBE+D4 (390 eV, lengths × 0.998). Lengths, charges and moments are r²SCAN+rVV10's. A route is a chain of hops that carries Mg on without end, at least partly along the named direction, and its migration barrier is its highest point over that defect's lowest form. A guest and its vacancy or extra atom travel together, within about half the cell's width, so routes on which they part are left out. Each activation energy counts from the lowest state in its own cell, so where the interface binds the mover it can have a higher one than the crystal and still carry more. An activation energy adds the cost of forming that defect from the lowest state of Mg in the same cell, with the host's atoms taken from or given to the perfect crystal.", "known_errors": "In random cases without a gap, a second search, twice as hard and on another potential, changed the easiest direction's value by 0.03 eV on average (2% of the mean value), and by over 0.1 eV in 4 of 32, and the other direction's by 0.02 eV on average (1% of the mean value), and by over 0.1 eV in 3 of 32. In tests, mostly of metals' grain boundaries, a new search in a cell of about twice the area changed the easiest direction's value by 0.15 eV on average (8% of the mean value), and by over 0.1 eV in 7 of 12, and the other direction's by 0.13 eV on average (6% of the mean value), and by over 0.1 eV in 3 of 11. One ordered boundary or interface at 0 K isn't a real one, which is more disordered and has many routes.", "lab_check": "This sort missed its lab check, of activation energies along wires' interfaces. Differences between liners or caps were off by 0.39 eV, or 128% of their measured size. Real liners and caps are often amorphous, and ours are crystals.", "clean_interface": {"method": "r²SCAN+rVV10", "surface_cells_of_wire_and_partner": [12, 13], "angle_between_their_shortest_lattice_vectors_deg": 16.1, "wire_strain_percent": 0, "partner_principal_strains_percent": [-1.5, -1.5], "wire_thickness_A": 15.5, "partner_thickness_A": 6.6, "wire_atoms_in_a_full_layer": 12, "wire_atoms_added_at_the_interface": 0, "wires_outer_layers": [{"atoms": 12, "spacing_from_the_partners_first_layer_A": 3.26}], "pairs_across_the_interface": {"Cu-C": {"shortest_A": 3.28}}, "work_of_separation_J_m2": 0.49, "work_of_parting_one_layer_within_the_wire_J_m2": 3.25, "found_by": "learned potentials' searches over translations and the number of the wire's atoms, with the lowest forms relaxed in r²SCAN+rVV10. The orientation and termination were chosen, and the interface was kept sharp."}, "doubts": ["Some of these results are doubtful; see the notes after them."], "in_the_perfect_crystal": [{"defect": "Mg on a site", "searched": {"PET-MAD": {"starts": 5, "forms": 1}, "r²SCAN+rVV10": {"forms": 1}}, "forms": [{"form": "A", "Mg": {"neighbours_A": {"Cu": [2.57, 2.57, 2.57, 2.57, 2.57, 2.57, 2.57, 2.57, 2.57, 2.57, 2.57, 2.57]}, "next_atom_beyond_those_A": 3.55, "Voronoi_volume_A3": 12.0, "from_the_nearest_Cu_site_A": 0.0, "Bader_charge_e": 1.59}, "over_the_lowest_form_eV": {"r²SCAN+rVV10": 0.0}}], "lowest_form_over_the_lowest_state_of_Mg_here_eV": {"r²SCAN+rVV10": 0.0, "rev-vdW-DF2": 0.0, "RPBE+D4": 0.0}}, {"defect": "Mg in place of Cu, with one Cu vacancy", "searched": {"PET-MAD": {"starts": 20, "forms": 6, "paths": 9}, "r²SCAN+rVV10": {"forms": 2, "paths": 2, "further_tops_looked_at": 1}}, "forms": [{"form": "A", "Mg": {"neighbours_A": {"Cu": [2.52, 2.52, 2.52, 2.52, 2.56, 2.56, 2.65, 2.65, 2.65, 2.65, 2.73]}, "next_atom_beyond_those_A": 3.34, "Voronoi_volume_A3": 13.5, "from_the_nearest_Cu_site_A": 0.23, "Bader_charge_e": 1.58}, "emptiest_Cu_site_before_it_was_emptied": {"neighbours_A": {"Cu": [2.52, 2.52, 2.52, 2.52, 2.52, 2.52, 2.52, 2.52, 2.52, 2.52, 2.52, 2.52]}, "next_atom_beyond_those_A": 3.56, "Voronoi_volume_A3": 11.3}, "nearest_atom_to_that_site_now_A": 2.29, "Mg_to_that_A": 2.29, "over_the_lowest_form_eV": {"r²SCAN+rVV10": 0.0}}, {"form": "B", "Mg": {"neighbours_A": {"Cu": [2.56, 2.57, 2.57, 2.57, 2.57, 2.57, 2.57, 2.58, 2.58, 2.58, 2.58, 2.58]}, "next_atom_beyond_those_A": 3.53, "Voronoi_volume_A3": 12.0, "from_the_nearest_Cu_site_A": 0.02, "Bader_charge_e": 1.59}, "emptiest_Cu_site_before_it_was_emptied": {"neighbours_A": {"Cu": [2.52, 2.52, 2.52, 2.52, 2.52, 2.52, 2.52, 2.52, 2.52, 2.52, 2.52, 2.52]}, "next_atom_beyond_those_A": 3.56, "Voronoi_volume_A3": 11.3}, "nearest_atom_to_that_site_now_A": 2.44, "Mg_to_that_A": 4.34, "over_the_lowest_form_eV": {"r²SCAN+rVV10": 0.15}}], "lowest_form_over_the_lowest_state_of_Mg_here_eV": {"r²SCAN+rVV10": 1.11, "rev-vdW-DF2": 0.98, "RPBE+D4": 1.54}, "main_hops": [{"hop": 1, "between_forms": ["A", "A"], "atoms_that_move_A": [["Mg", 2.06]], "Mg_at_the_top": {"neighbours_A": {"Cu": [2.41, 2.41, 2.41, 2.41, 2.76, 2.76, 2.76, 2.76]}, "next_atom_beyond_those_A": 3.28, "Voronoi_volume_A3": 14.9, "Bader_charge_e": 1.58}, "top_over_its_two_ends_eV": {"r²SCAN+rVV10": [0.36, 0.36]}, "top_over_the_lowest_form_eV": {"r²SCAN+rVV10": 0.36}}, {"hop": 2, "between_forms": ["A", "B"], "atoms_that_move_A": [["Cu", 2.42]], "Cu_at_the_top": {"neighbours_A": {"Cu": [2.32, 2.33, 2.33, 2.33]}, "next_atom_beyond_those_A": 2.69, "Voronoi_volume_A3": 14.2, "Bader_charge_e": 0.04}, "top_over_its_two_ends_eV": {"r²SCAN+rVV10": [0.8, 0.65]}, "top_over_the_lowest_form_eV": {"r²SCAN+rVV10": 0.8}}], "lowest_route_in_any_direction": {"hops_in_a_repeat": 7, "repeat_A": 2.52, "highest_hop": 2, "migration_barrier_eV": {"r²SCAN+rVV10": 0.8, "rev-vdW-DF2": 0.7, "RPBE+D4": 0.81}}}, {"defect": "Mg as an interstitial, or on a site beside an interstitial Cu atom", "not_calculated": "The learned potential put this defect's forms, and any routes that it found, over 1 eV above another's."}], "at_the_interface": [{"defect": "Mg on a site", "searched": {"PET-MAD": {"starts": 24, "forms": 8}, "r²SCAN+rVV10": {"forms": 4}}, "forms": [{"form": "A", "Mg": {"height_A": -1.11, "neighbours_A": {"Cu": [2.62, 2.62, 2.62, 2.63, 2.63, 2.63, 2.91, 2.92, 2.92], "C": [2.81, 2.98, 3.15]}, "next_atom_beyond_those_A": 3.29, "Voronoi_volume_A3": 16.0, "from_the_nearest_Cu_site_A": 0.52, "Bader_charge_e": 1.55}, "over_the_lowest_form_eV": {"r²SCAN+rVV10": 0.0}}, {"form": "B", "Mg": {"height_A": -1.13, "neighbours_A": {"Cu": [2.62, 2.62, 2.62, 2.62, 2.62, 2.62, 2.89, 2.89, 2.9], "C": [3.01, 3.01, 3.18, 3.19, 3.34, 3.34]}, "next_atom_beyond_those_A": 3.72, "Voronoi_volume_A3": 15.9, "from_the_nearest_Cu_site_A": 0.5, "Bader_charge_e": 1.55}, "over_the_lowest_form_eV": {"r²SCAN+rVV10": 0.02}}], "lowest_form_over_the_lowest_state_of_Mg_here_eV": {"r²SCAN+rVV10": 0.0, "rev-vdW-DF2": 0.0, "RPBE+D4": 0.0}}, {"defect": "Mg in place of Cu, with one Cu vacancy", "searched": {"PET-MAD": {"starts": 216, "forms": 184, "paths": 570}, "r²SCAN+rVV10": {"forms": 39, "paths": 18, "further_tops_looked_at": 36}}, "forms": [{"form": "A", "Mg": {"height_A": -1.24, "neighbours_A": {"Cu": [2.59, 2.6, 2.67, 2.67, 2.71, 2.72, 2.78, 2.87], "C": [2.9, 3.13, 3.14]}, "next_atom_beyond_those_A": 3.4, "Voronoi_volume_A3": 17.9, "from_the_nearest_Cu_site_A": 0.42, "Bader_charge_e": 1.53}, "emptiest_Cu_site_before_it_was_emptied": {"height_A": -1.63, "neighbours_A": {"Cu": [2.5, 2.5, 2.5, 2.52, 2.52, 2.52, 2.52, 2.52, 2.52]}, "next_atom_beyond_those_A": 3.43, "Voronoi_volume_A3": 14.2}, "nearest_atom_to_that_site_now_A": 2.38, "Mg_to_that_A": 2.38, "over_the_lowest_form_eV": {"r²SCAN+rVV10": 0.0}}, {"form": "B", "Mg": {"height_A": -1.24, "neighbours_A": {"Cu": [2.6, 2.6, 2.66, 2.67, 2.72, 2.72, 2.79, 2.87], "C": [2.86, 3.12, 3.19]}, "next_atom_beyond_those_A": 3.29, "Voronoi_volume_A3": 18.0, "from_the_nearest_Cu_site_A": 0.42, "Bader_charge_e": 1.53}, "emptiest_Cu_site_before_it_was_emptied": {"height_A": -1.63, "neighbours_A": {"Cu": [2.5, 2.5, 2.5, 2.51, 2.52, 2.52, 2.52, 2.52, 2.52]}, "next_atom_beyond_those_A": 3.35, "Voronoi_volume_A3": 14.2}, "nearest_atom_to_that_site_now_A": 2.41, "Mg_to_that_A": 2.41, "over_the_lowest_form_eV": {"r²SCAN+rVV10": 0.0}}, {"form": "C", "Mg": {"height_A": -1.24, "neighbours_A": {"Cu": [2.59, 2.6, 2.67, 2.67, 2.71, 2.73, 2.79, 2.87], "C": [2.91, 3.12, 3.14]}, "next_atom_beyond_those_A": 3.43, "Voronoi_volume_A3": 17.9, "from_the_nearest_Cu_site_A": 0.42, "Bader_charge_e": 1.52}, "emptiest_Cu_site_before_it_was_emptied": {"height_A": -1.63, "neighbours_A": {"Cu": [2.5, 2.5, 2.5, 2.51, 2.52, 2.52, 2.52, 2.52, 2.52]}, "next_atom_beyond_those_A": 3.28, "Voronoi_volume_A3": 14.2}, "nearest_atom_to_that_site_now_A": 2.38, "Mg_to_that_A": 2.38, "over_the_lowest_form_eV": {"r²SCAN+rVV10": 0.01}}, {"form": "D", "Mg": {"height_A": -1.26, "neighbours_A": {"Cu": [2.59, 2.6, 2.66, 2.67, 2.71, 2.72, 2.78, 2.86], "C": [3.03, 3.06]}, "next_atom_beyond_those_A": 3.26, "Voronoi_volume_A3": 17.8, "from_the_nearest_Cu_site_A": 0.4, "Bader_charge_e": 1.52}, "emptiest_Cu_site_before_it_was_emptied": {"height_A": -1.63, "neighbours_A": {"Cu": [2.5, 2.5, 2.5, 2.52, 2.52, 2.52, 2.52, 2.52, 2.52]}, "next_atom_beyond_those_A": 3.28, "Voronoi_volume_A3": 14.2}, "nearest_atom_to_that_site_now_A": 2.4, "Mg_to_that_A": 2.4, "over_the_lowest_form_eV": {"r²SCAN+rVV10": 0.02}}, {"form": "E", "Mg": {"height_A": -1.12, "neighbours_A": {"Cu": [2.62, 2.62, 2.62, 2.63, 2.63, 2.64, 2.9, 2.91, 2.91], "C": [2.82, 2.99, 3.16]}, "next_atom_beyond_those_A": 3.29, "Voronoi_volume_A3": 16.0, "from_the_nearest_Cu_site_A": 0.5, "Bader_charge_e": 1.55}, "emptiest_Cu_site_before_it_was_emptied": {"height_A": -1.63, "neighbours_A": {"Cu": [2.5, 2.5, 2.5, 2.52, 2.52, 2.52, 2.52, 2.52, 2.52]}, "next_atom_beyond_those_A": 3.43, "Voronoi_volume_A3": 14.2}, "nearest_atom_to_that_site_now_A": 2.45, "Mg_to_that_A": 5.05, "over_the_lowest_form_eV": {"r²SCAN+rVV10": 0.08}}, {"form": "F", "Mg": {"height_A": -1.09, "neighbours_A": {"Cu": [2.61, 2.61, 2.63, 2.63, 2.63, 2.63, 2.91, 2.91], "C": [2.79, 2.97, 3.12]}, "next_atom_beyond_those_A": 3.27, "Voronoi_volume_A3": 16.3, "from_the_nearest_Cu_site_A": 0.54, "Bader_charge_e": 1.54}, "emptiest_Cu_site_before_it_was_emptied": {"height_A": -3.66, "neighbours_A": {"Cu": [2.5, 2.5, 2.5, 2.51, 2.51, 2.51, 2.52, 2.52, 2.52, 2.52, 2.52, 2.52]}, "next_atom_beyond_those_A": 3.55, "Voronoi_volume_A3": 11.2}, "nearest_atom_to_that_site_now_A": 2.42, "Mg_to_that_A": 2.96, "over_the_lowest_form_eV": {"r²SCAN+rVV10": 0.3}}], "lowest_form_over_the_lowest_state_of_Mg_here_eV": {"r²SCAN+rVV10": 0.81, "rev-vdW-DF2": 0.72, "RPBE+D4": 1.01}, "main_hops": [{"hop": 1, "between_forms": ["B", "D"], "atoms_that_move_A": [["Mg", 2.23]], "Mg_at_the_top": {"height_A": -1.23, "neighbours_A": {"Cu": [2.44, 2.47, 2.6]}, "next_atom_beyond_those_A": 2.99, "Voronoi_volume_A3": 19.7, "Bader_charge_e": 1.51}, "top_over_its_two_ends_eV": {"r²SCAN+rVV10": [0.37, 0.36]}, "top_over_the_lowest_form_eV": {"r²SCAN+rVV10": 0.38}}, {"hop": 2, "between_forms": ["one that isn't listed", "one that isn't listed"], "atoms_that_move_A": [["Cu", 2.38]], "Cu_at_the_top": {"height_A": -2.52, "neighbours_A": {"Cu": [2.35, 2.35, 2.38, 2.66, 2.7, 2.71, 2.8], "Mg": [2.55]}, "next_atom_beyond_those_A": 3.24, "Voronoi_volume_A3": 15.7, "Bader_charge_e": -0.17}, "top_over_the_lowest_form_eV": {"r²SCAN+rVV10": 0.66}}, {"hop": 3, "between_forms": ["one that isn't listed", "one that isn't listed"], "atoms_that_move_A": [["Cu", 2.38]], "Cu_at_the_top": {"height_A": -2.51, "neighbours_A": {"Cu": [2.35, 2.35, 2.37, 2.67, 2.7, 2.71, 2.81], "Mg": [2.55]}, "next_atom_beyond_those_A": 3.23, "Voronoi_volume_A3": 15.7, "Bader_charge_e": -0.17}, "top_over_the_lowest_form_eV": {"r²SCAN+rVV10": 0.68}}, {"hop": 4, "between_forms": ["one that isn't listed", "F"], "atoms_that_move_A": [["Cu", 2.37]], "Cu_at_the_top": {"height_A": -2.52, "neighbours_A": {"Cu": [2.35, 2.35, 2.37, 2.67, 2.7, 2.71, 2.81], "Mg": [2.55]}, "next_atom_beyond_those_A": 3.23, "Voronoi_volume_A3": 15.6, "Bader_charge_e": -0.17}, "top_over_the_lowest_form_eV": {"r²SCAN+rVV10": 0.68}}, {"hop": 5, "between_forms": ["C", "F"], "atoms_that_move_A": [["Cu", 2.37]], "Cu_at_the_top": {"height_A": -2.52, "neighbours_A": {"Cu": [2.35, 2.35, 2.37, 2.67, 2.7, 2.71, 2.81], "Mg": [2.55]}, "next_atom_beyond_those_A": 3.23, "Voronoi_volume_A3": 15.6, "Bader_charge_e": -0.17}, "top_over_its_two_ends_eV": {"r²SCAN+rVV10": [0.66, 0.38]}, "top_over_the_lowest_form_eV": {"r²SCAN+rVV10": 0.68}}], "lowest_route_along_[-101]": {"hops_in_a_repeat": 30, "repeat_A": {"[-101]": 7.56, "[1-21]": 4.36}, "highest_hop": 5, "migration_barrier_eV": {"r²SCAN+rVV10": 0.68, "rev-vdW-DF2": 0.6, "RPBE+D4": 0.83}}, "lowest_route_along_[1-21]": {"hops_in_a_repeat": 30, "repeat_A": {"[-101]": 7.56, "[1-21]": 4.36}, "highest_hop": 5, "migration_barrier_eV": {"r²SCAN+rVV10": 0.68, "rev-vdW-DF2": 0.6, "RPBE+D4": 0.83}}}, {"defect": "Mg as an interstitial, or on a site beside an interstitial Cu atom", "searched": {"PET-MAD": {"starts": 147, "forms": 57, "paths": 398}, "r²SCAN+rVV10": {"forms": 5, "paths": 4, "further_tops_looked_at": 15}}, "forms": [{"form": "A", "Mg": {"height_A": 0.02, "neighbours_A": {"C": [2.37, 2.37, 2.38, 2.38, 2.38, 2.38], "Cu": [2.43, 2.43, 2.43]}, "next_atom_beyond_those_A": 3.32, "Voronoi_volume_A3": 14.7, "from_the_nearest_Cu_site_A": 2.19, "Bader_charge_e": 1.59}, "over_the_lowest_form_eV": {"r²SCAN+rVV10": 0.0}}, {"form": "B", "Mg": {"height_A": 0.02, "neighbours_A": {"Cu": [2.34, 2.4, 2.72, 2.82], "C": [2.35, 2.35, 2.36, 2.38, 2.39, 2.4]}, "next_atom_beyond_those_A": 3.27, "Voronoi_volume_A3": 14.8, "from_the_nearest_Cu_site_A": 2.0, "Bader_charge_e": 1.59}, "over_the_lowest_form_eV": {"r²SCAN+rVV10": 0.02}}, {"form": "C", "Mg": {"height_A": 0.03, "neighbours_A": {"C": [2.34, 2.36, 2.36, 2.38, 2.39, 2.4], "Cu": [2.34, 2.46, 2.52]}, "next_atom_beyond_those_A": 3.16, "Voronoi_volume_A3": 14.8, "from_the_nearest_Cu_site_A": 2.02, "Bader_charge_e": 1.59}, "over_the_lowest_form_eV": {"r²SCAN+rVV10": 0.02}}, {"form": "D", "Mg": {"height_A": 0.02, "neighbours_A": {"Cu": [2.31, 2.47, 2.61], "C": [2.33, 2.34, 2.37, 2.39, 2.42, 2.43]}, "next_atom_beyond_those_A": 2.99, "Voronoi_volume_A3": 14.9, "from_the_nearest_Cu_site_A": 1.91, "Bader_charge_e": 1.59}, "over_the_lowest_form_eV": {"r²SCAN+rVV10": 0.03}}], "lowest_form_over_the_lowest_state_of_Mg_here_eV": {"r²SCAN+rVV10": 0.74, "rev-vdW-DF2": 0.75, "RPBE+D4": 1.41}, "main_hops": [{"hop": 1, "between_forms": ["C", "B"], "atoms_that_move_A": [["Mg", 2.27]], "Mg_at_the_top": {"height_A": -0.04, "neighbours_A": {"C": [2.17, 2.24, 2.62, 2.65, 2.74, 2.77], "Cu": [2.33, 2.36, 2.7, 2.77]}, "next_atom_beyond_those_A": 3.1, "Voronoi_volume_A3": 15.3, "Bader_charge_e": 1.58}, "top_over_its_two_ends_eV": {"r²SCAN+rVV10": [0.21, 0.21]}, "top_over_the_lowest_form_eV": {"r²SCAN+rVV10": 0.23}}, {"hop": 2, "between_forms": ["C", "C"], "atoms_that_move_A": [["Mg", 2.47]], "Mg_at_the_top": {"height_A": -0.05, "neighbours_A": {"C": [2.14, 2.34, 2.51, 2.53], "Cu": [2.34, 2.43, 2.46]}, "next_atom_beyond_those_A": 2.92, "Voronoi_volume_A3": 15.3, "Bader_charge_e": 1.58}, "top_over_its_two_ends_eV": {"r²SCAN+rVV10": [0.21, 0.21]}, "top_over_the_lowest_form_eV": {"r²SCAN+rVV10": 0.23}}, {"hop": 3, "between_forms": ["B", "D"], "atoms_that_move_A": [["Mg", 2.5]], "Mg_at_the_top": {"height_A": -0.04, "neighbours_A": {"C": [2.17, 2.24, 2.58, 2.64, 2.75], "Cu": [2.32, 2.37, 2.65]}, "next_atom_beyond_those_A": 2.81, "Voronoi_volume_A3": 15.3, "Bader_charge_e": 1.58}, "top_over_its_two_ends_eV": {"r²SCAN+rVV10": [0.22, 0.2]}, "top_over_the_lowest_form_eV": {"r²SCAN+rVV10": 0.23}}, {"hop": 4, "between_forms": ["C", "D"], "atoms_that_move_A": [["Mg", 4.1]], "Mg_at_the_top": {"height_A": -0.04, "neighbours_A": {"C": [2.15, 2.27, 2.56, 2.6], "Cu": [2.32, 2.38, 2.61]}, "next_atom_beyond_those_A": 2.8, "Voronoi_volume_A3": 15.3, "Bader_charge_e": 1.58}, "top_over_its_two_ends_eV": {"r²SCAN+rVV10": [0.22, 0.21]}, "top_over_the_lowest_form_eV": {"r²SCAN+rVV10": 0.24}}], "lowest_route_along_[-101]": {"hops_in_a_repeat": 4, "repeat_A": {"[-101]": 7.55, "[1-21]": 4.36}, "highest_hop": 4, "migration_barrier_eV": {"r²SCAN+rVV10": 0.24, "rev-vdW-DF2": 0.22}}, "lowest_route_along_[1-21]": {"hops_in_a_repeat": 4, "repeat_A": {"[-101]": 7.55, "[1-21]": 4.36}, "highest_hop": 4, "migration_barrier_eV": {"r²SCAN+rVV10": 0.24, "rev-vdW-DF2": 0.22}}}], "result": {"in the perfect crystal": {"carried_in_r²SCAN+rVV10_by": "Mg in place of Cu, with one Cu vacancy", "activation_energy_eV": {"r²SCAN+rVV10": 1.91, "rev-vdW-DF2": 1.68, "RPBE+D4": 2.35}}, "along [-101]": {"carried_in_r²SCAN+rVV10_by": "Mg as an interstitial, or on a site beside an interstitial Cu atom", "activation_energy_eV": {"r²SCAN+rVV10": 0.98, "rev-vdW-DF2": 0.96}}, "along [1-21]": {"carried_in_r²SCAN+rVV10_by": "Mg as an interstitial, or on a site beside an interstitial Cu atom", "activation_energy_eV": {"r²SCAN+rVV10": 0.98, "rev-vdW-DF2": 0.96}}, "segregation_energy_eV_negative_if_bound": {"r²SCAN+rVV10": -0.54, "rev-vdW-DF2": -0.47, "RPBE+D4": -1.08}, "easiest_top_over_the_lowest_state_in_the_perfect_crystal_eV": {"r²SCAN+rVV10": 0.44, "rev-vdW-DF2": 0.49}, "easiest_direction_less_the_perfect_crystal_eV": {"r²SCAN+rVV10": -0.93, "rev-vdW-DF2": -0.72}, "agreement": "The methods agree on the sign. In r²SCAN+rVV10 and rev-vdW-DF2 the activation energy is lower along the interface. They span 0.21 eV, or 23% of the largest.", "with_the_segregation_energy_counted": {"about": "That difference plus the segregation energy is the change in the activation energy of the flux of Mg, while it's dilute and in equilibrium with the perfect crystal. A strongly bound one soon fills its sites, and then gains less.", "easiest_direction_less_the_perfect_crystal_eV": {"r²SCAN+rVV10": -1.46, "rev-vdW-DF2": -1.19}, "agreement": "The methods agree on the sign. In r²SCAN+rVV10 and rev-vdW-DF2 that flux has a lower activation energy along the interface. They span 0.27 eV, or 18% of the largest."}, "log10_rates": {"about": "The common logarithm of (kT/h) exp(−E/kT), per second, with that activation energy as E. The prefactor is assumed, and entropies and correlation are left out, so it may be off by a few powers of ten.", "at_100_C": {"easiest direction": {"r²SCAN+rVV10": -0.3, "rev-vdW-DF2": -0.1, "spread": 0.2}, "perfect crystal": {"r²SCAN+rVV10": -12.9, "rev-vdW-DF2": -9.8, "RPBE+D4": -18.8, "spread": 9.0}}, "at_400_C": {"easiest direction": {"r²SCAN+rVV10": 5.8, "rev-vdW-DF2": 6.0, "spread": 0.2}, "perfect crystal": {"r²SCAN+rVV10": -1.2, "rev-vdW-DF2": 0.6, "RPBE+D4": -4.4, "spread": 5.0}}}}, "structures": {"of": "Mg as an interstitial, or on a site beside an interstitial Cu atom, at the interface, relaxed in r²SCAN+rVV10", "cell_A": [[7.5521, 4.3602, 0.0], [-7.5521, 4.3602, 0.0], [0.0, 0.0, 22.0995]], "interface_at_z_A": 11.05, "symbols": "C C C C C C C C C C C C C C C C C C C C C C C C C C Cu Cu Cu Cu Cu Cu Cu Cu Cu Cu Cu Cu C C C C C C C C C C C C C C C C C C C C C C C C C C Cu Cu Cu Cu Cu Cu Cu Cu Cu Cu Cu Cu Cu Cu Cu Cu Cu Cu Cu Cu Cu Cu Cu Cu Cu Cu Cu Cu Cu Cu Cu Cu Cu Cu Cu Cu Cu Cu Cu Cu Cu Cu Cu Cu Cu Cu Cu Cu Cu Cu Cu Cu Cu Cu Cu Cu Cu Cu Cu Cu Cu Cu Cu Cu Cu Cu Cu Cu Cu Cu Cu Cu Mg", "lowest_form_A": [[5.22, 5.0, 16.0], [4.83, 3.66, 16.0], [2.9, 5.67, 15.99], [2.51, 4.33, 15.99], [3.48, 3.32, 15.99], [3.09, 1.98, 15.99], [0.57, 6.34, 15.98], [0.19, 5.0, 15.98], [1.15, 3.99, 15.98], [0.77, 2.65, 15.99], [1.73, 1.64, 15.99], [1.35, 0.3, 15.99], [5.8, 2.65, 15.99], [5.41, 1.31, 15.99], [6.38, 0.3, 15.98], [6.0, -1.04, 15.99], [6.96, -2.05, 15.99], [6.58, -3.39, 16.0], [7.54, 4.33, 15.99], [7.16, 2.98, 15.99], [4.06, 0.97, 15.99], [3.67, -0.37, 15.99], [4.64, -1.38, 15.99], [4.25, 6.0, 16.0], [2.32, -0.7, 15.99], [1.93, 6.67, 15.99], [3.96, 5.72, 19.25], [2.7, -0.82, 19.25], [0.18, 7.9, 19.25], [6.48, -3.0, 19.25], [5.22, -0.82, 19.25], [1.45, 1.36, 19.25], [0.19, 3.54, 19.26], [6.48, 1.36, 19.26], [3.96, 1.36, 19.25], [2.7, 3.54, 19.25], [1.44, 5.73, 19.26], [5.22, 3.54, 19.25], [5.21, 5.01, 12.78], [3.86, 4.67, 12.8], [2.9, 5.68, 12.86], [1.54, 5.35, 12.98], [3.47, 3.33, 12.81], [2.12, 2.99, 12.85], [0.57, 6.36, 12.98], [6.75, 1.66, 12.98], [1.15, 3.99, 12.99], [7.34, -0.7, 12.98], [1.73, 1.65, 12.8], [0.37, 1.32, 12.8], [5.79, 2.67, 12.86], [4.44, 2.33, 12.8], [6.36, 0.31, 12.98], [5.01, -0.02, 12.85], [6.95, -2.04, 12.86], [5.6, -2.37, 12.8], [7.54, 4.34, 12.81], [6.18, 4.0, 12.8], [4.05, 0.98, 12.8], [2.69, 0.65, 12.76], [4.63, -1.36, 12.8], [3.28, -1.7, 12.8], [2.31, -0.69, 12.8], [0.95, 7.7, 12.85], [5.22, 5.0, 21.26], [3.96, -1.54, 21.26], [1.44, 7.18, 21.26], [0.19, 0.64, 21.26], [6.48, -1.54, 21.26], [2.7, 0.64, 21.26], [1.44, 2.82, 21.26], [0.19, 5.0, 21.26], [5.22, 0.64, 21.26], [3.96, 2.82, 21.26], [2.7, 5.0, 21.26], [6.48, 2.82, 21.26], [6.48, 4.27, 1.19], [5.23, -2.27, 1.19], [2.71, 6.46, 1.19], [1.45, -0.09, 1.19], [0.19, 2.09, 1.19], [3.96, -0.08, 1.19], [2.7, 2.09, 1.19], [1.45, 4.27, 1.18], [6.48, -0.09, 1.18], [5.22, 2.1, 1.19], [3.96, 4.28, 1.19], [0.19, 6.45, 1.18], [0.19, 7.9, 3.22], [6.48, -3.01, 3.23], [3.97, 5.73, 3.23], [2.72, -0.81, 3.23], [1.45, 1.35, 3.23], [5.23, -0.81, 3.22], [3.95, 1.37, 3.23], [2.7, 3.55, 3.22], [0.19, 3.54, 3.21], [6.48, 1.37, 3.21], [5.21, 3.55, 3.23], [1.45, 5.73, 3.21], [1.46, 7.18, 5.24], [0.19, 0.61, 5.27], [5.22, 5.0, 5.3], [3.99, -1.53, 5.27], [2.7, 0.64, 5.3], [6.48, -1.56, 5.24], [5.21, 0.65, 5.24], [3.94, 2.83, 5.27], [1.44, 2.8, 5.24], [0.19, 5.0, 5.21], [6.46, 2.82, 5.24], [2.72, 5.01, 5.24], [2.75, 6.48, 7.26], [1.45, -0.11, 7.33], [6.48, 4.25, 7.33], [5.24, -2.26, 7.33], [3.98, -0.07, 7.33], [0.19, 2.05, 7.26], [6.48, -0.09, 7.21], [5.18, 2.12, 7.26], [2.68, 2.1, 7.33], [1.45, 4.27, 7.21], [0.19, 6.46, 7.21], [3.95, 4.29, 7.33], [3.98, 5.74, 9.35], [2.73, -0.81, 9.36], [0.19, 7.87, 9.37], [6.49, -3.01, 9.36], [5.26, -0.79, 9.36], [1.44, 1.35, 9.36], [0.19, 3.49, 9.17], [6.43, 1.4, 9.16], [3.95, 1.38, 9.36], [2.67, 3.57, 9.37], [1.5, 5.76, 9.17], [5.2, 3.55, 9.36], [0.18, 5.01, 11.07]], "top_of_the_easiest_route_A": [[5.22, 5.0, 16.0], [4.83, 3.66, 16.0], [2.9, 5.67, 15.99], [2.51, 4.33, 15.99], [3.48, 3.32, 15.99], [3.09, 1.98, 15.99], [0.57, 6.34, 15.98], [0.19, 5.0, 15.98], [1.15, 3.99, 15.98], [0.77, 2.65, 15.99], [1.73, 1.64, 15.99], [1.35, 0.3, 15.99], [5.8, 2.65, 15.99], [5.41, 1.31, 15.99], [6.38, 0.3, 15.98], [6.0, -1.04, 15.99], [6.96, -2.05, 15.99], [6.58, -3.39, 16.0], [7.54, 4.33, 15.99], [7.16, 2.98, 15.99], [4.06, 0.97, 15.99], [3.67, -0.37, 15.99], [4.64, -1.38, 15.99], [4.25, 6.0, 16.0], [2.32, -0.7, 15.99], [1.93, 6.67, 15.99], [3.96, 5.72, 19.25], [2.7, -0.82, 19.25], [0.18, 7.9, 19.25], [6.48, -3.0, 19.25], [5.22, -0.82, 19.25], [1.45, 1.36, 19.25], [0.19, 3.54, 19.26], [6.48, 1.36, 19.26], [3.96, 1.36, 19.25], [2.7, 3.54, 19.25], [1.44, 5.73, 19.26], [5.22, 3.54, 19.25], [5.24, 5.01, 12.89], [3.88, 4.67, 12.94], [2.9, 5.67, 13.06], [1.54, 5.34, 12.92], [3.49, 3.34, 12.82], [2.13, 3.0, 12.79], [0.58, 6.36, 12.88], [6.78, 1.66, 12.78], [1.16, 4.01, 12.81], [7.36, -0.69, 12.77], [1.75, 1.66, 12.78], [0.39, 1.32, 12.77], [5.81, 2.66, 12.77], [4.46, 2.33, 12.78], [6.39, 0.32, 12.78], [5.04, -0.02, 12.86], [6.98, -2.03, 12.78], [5.62, -2.37, 12.9], [7.56, 4.34, 12.8], [6.2, 4.01, 12.79], [4.07, 0.99, 12.83], [2.71, 0.66, 12.86], [4.66, -1.36, 12.98], [3.3, -1.69, 13.12], [2.32, -0.68, 12.98], [0.97, 7.7, 12.89], [5.22, 4.99, 21.26], [3.96, -1.55, 21.26], [1.44, 7.18, 21.26], [0.19, 0.64, 21.26], [6.48, -1.55, 21.26], [2.7, 0.63, 21.26], [1.45, 2.81, 21.26], [0.19, 5.0, 21.27], [5.22, 0.63, 21.26], [3.96, 2.81, 21.26], [2.7, 4.99, 21.26], [6.48, 2.81, 21.26], [6.48, 4.27, 1.19], [5.23, -2.27, 1.18], [2.71, 6.45, 1.18], [1.45, -0.09, 1.19], [0.19, 2.09, 1.19], [3.97, -0.1, 1.18], [2.71, 2.08, 1.19], [1.45, 4.27, 1.19], [6.49, -0.09, 1.19], [5.23, 2.08, 1.19], [3.97, 4.26, 1.18], [0.19, 6.45, 1.19], [0.18, 7.9, 3.22], [6.48, -3.0, 3.22], [3.97, 5.71, 3.2], [2.7, -0.82, 3.21], [1.45, 1.36, 3.23], [5.24, -0.82, 3.21], [3.97, 1.34, 3.22], [2.71, 3.52, 3.22], [0.2, 3.54, 3.23], [6.49, 1.36, 3.23], [5.23, 3.53, 3.22], [1.45, 5.72, 3.21], [1.43, 7.17, 5.23], [0.17, 0.64, 5.26], [5.22, 4.98, 5.24], [3.97, -1.55, 5.21], [2.7, 0.62, 5.25], [6.5, -1.54, 5.25], [5.25, 0.62, 5.26], [3.97, 2.77, 5.25], [1.46, 2.8, 5.28], [0.2, 4.99, 5.28], [6.48, 2.81, 5.28], [2.71, 4.97, 5.22], [2.71, 6.44, 7.18], [1.41, -0.08, 7.24], [6.47, 4.27, 7.32], [5.26, -2.26, 7.22], [4.0, -0.1, 7.24], [0.2, 2.09, 7.32], [6.51, -0.09, 7.32], [5.24, 2.06, 7.32], [2.72, 2.05, 7.32], [1.47, 4.25, 7.3], [0.2, 6.45, 7.3], [3.97, 4.19, 7.21], [4.04, 5.62, 9.07], [2.68, -0.75, 9.14], [0.2, 7.9, 9.35], [6.49, -3.0, 9.35], [5.2, -0.86, 9.32], [1.45, 1.37, 9.36], [0.2, 3.54, 9.36], [6.5, 1.34, 9.36], [3.98, 1.34, 9.36], [2.73, 3.54, 9.35], [1.48, 5.72, 9.28], [5.24, 3.5, 9.35], [3.22, -2.12, 11.01]]}, "notes_on_the_results": {"doubts": ["For Mg on a site, at the interface: in RPBE+D4, the program warns that its dispersion energy at its lowest form may not compare with other structures'.", "For Mg in place of Cu, with one Cu vacancy, at the interface: in RPBE+D4, the program warns that its dispersion energy at its highest point along [-101] may not compare with other structures'.", "For Mg in place of Cu, with one Cu vacancy, at the interface: in RPBE+D4, the program warns that its dispersion energy at its highest point along [1-21] may not compare with other structures'.", "For Mg as an interstitial, or on a site beside an interstitial Cu atom, at the interface: in RPBE+D4, the point that the search took for its top along [-101] lies under its lowest form or another point of that route, so no barrier is given, nor any value that this route might decide.", "For Mg as an interstitial, or on a site beside an interstitial Cu atom, at the interface: in RPBE+D4, the program warns that its dispersion energy at its highest point along [-101] may not compare with other structures'.", "For Mg as an interstitial, or on a site beside an interstitial Cu atom, at the interface: in RPBE+D4, the point that the search took for its top along [1-21] lies under its lowest form or another point of that route, so no barrier is given, nor any value that this route might decide.", "For Mg as an interstitial, or on a site beside an interstitial Cu atom, at the interface: in RPBE+D4, the program warns that its dispersion energy at its highest point along [1-21] may not compare with other structures'."]}, "run_times": ["r²SCAN+rVV10 stresses of the perfect crystal, for its lattice, in the DFT code (1 atoms): 5 s on 16 vCPUs (AMD EPYC).", "search for forms and paths on the learned potential PET-MAD, 21 runs (107 to 137 atoms): 2 to 6,199 s each on 8 vCPUs (AMD EPYC, Intel Xeon).", "search for forms and paths on the learned potential PET-MAD, 2 runs (135 to 137 atoms): 2,427 to 3,577 s each on 16 vCPUs (AMD EPYC, Intel Xeon).", "force constants on the learned potential PET-MAD, from which DFT's optimiser starts, 18 runs (135 to 137 atoms): 38 to 397 s each on 8 vCPUs (AMD EPYC, Intel Xeon).", "r²SCAN+rVV10 relaxations of forms, paths and saddles in the DFT code, 24 runs (135 to 137 atoms): 14 to 238 s each on one H100.", "r²SCAN+rVV10 single point, with a search for lower electronic states, in the DFT code, 26 runs (107 to 137 atoms): 33 to 46 s each on one H100.", "rev-vdW-DF2 stresses of the perfect crystal, for its lattice, in the DFT code (1 atoms): 6 s on 16 vCPUs (AMD EPYC).", "rev-vdW-DF2 single point, with a search for lower electronic states, in the DFT code, 10 runs (135 to 137 atoms): 22 to 33 s each on one H100.", "RPBE+D4 stresses of the perfect crystal, for its lattice, in the DFT code (1 atoms): 6 s on 16 vCPUs (AMD EPYC).", "RPBE+D4 single point, with a search for lower electronic states, in the DFT code, 10 runs (135 to 137 atoms): 21 to 28 s each on one H100.", "r²SCAN+rVV10 single point, with a search for lower electronic states, in the DFT code, 2 runs (108 to 136 atoms): 32 to 34 s each on one H200.", "rev-vdW-DF2 single point, with a search for lower electronic states, in the DFT code (136 atoms): 27 s on one H200.", "RPBE+D4 single point, with a search for lower electronic states, in the DFT code (136 atoms): 23 s on one H200.", "r²SCAN+rVV10 relaxations of forms, paths and saddles in the DFT code, 5 runs (107 to 108 atoms): 183 to 615 s each on 8 vCPUs (AMD EPYC 9755).", "rev-vdW-DF2 single point, with a search for lower electronic states, in the DFT code, 4 runs (107 to 108 atoms): 473 to 768 s each on 8 vCPUs (AMD EPYC, AMD EPYC 9755).", "RPBE+D4 single point, with a search for lower electronic states, in the DFT code, 4 runs (107 to 108 atoms): 356 to 734 s each on 8 vCPUs (AMD EPYC, AMD EPYC 9755)."]}